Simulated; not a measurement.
{"material": "Pca2₁ HfO₂(110) on Pnma ThS₂(011)", "family": "junctions of semiconductors and insulators", "design": {"substrate": "ThS2", "film": "HfO2 Pca2_1", "fit": 1}, "method": "One abrupt interface between two stoichiometric slabs in vacuum, at 0 K, with the film strained to the substrate. Indices are on the axes of each space group's standard setting. Each crystal was relaxed beforehand in r²SCAN+rVV10 in VASP. The learned potential PET-MAD ranked its faces and endings, and with D3 chose the arrangement, and but for magnetic metals and some other magnets set the film's thinning and inner displacements and each slab's far face, which DFT holds as they are. r²SCAN+rVV10 in our DFT code (PAW, 480 eV, dipole correction) relaxed up to 6 Å on each side of the interface, and the same atoms of each slab alone, for up to three pairs of endings. The values are those of the pair with the highest work of separation less the cost of its two cuts, which is the potential's less what the bare slabs gain in DFT. Band edges are those of the unstrained bulk crystals in HSE06, plus any spin–orbit shift from r²SCAN in VASP, lined up by the atoms' potentials in each slab's middle, and followed to the interface along any field there.", "check_against_measurements": {"summary": "The valence offsets were compared with published measurements on 103 pairs, whatever face was measured, and the conduction offsets on 40, many of them derived from measured gaps. They were 0.91 and 0.93 eV off (root mean square). Half of the valence offsets were within 0.38 eV, but 19 missed by over 1 eV, and the worst by 3.9 eV. Sorted afterwards, those with a face that is said to be made neutral by a partly filled plane, or with a warning of a field, did no better than predicting no change, and those with a gap of over 6 eV were about 1.2 eV off. The work and the dipole are unchecked. About a fifth of the library was added after this comparison: most of its magnets, ordered alloys and semimetals, every crystal of over 24 atoms, and those with Pr, Nd or a noble gas.", "properties": {"valence offset": {"bar": "missed, with a mean error in a change of 0.92 eV, against a bar of 0.35 and 1.76 for predicting no change", "least_change_taken_as_resolved": "0.95 eV"}, "conduction offset": {"bar": "missed, with a mean error in a change of 0.70 eV, against a bar of 0.35 and 1.42 for predicting no change", "least_change_taken_as_resolved": "0.95 eV"}}}, "warnings": ["Nothing tests how far the two crystals would react in time, or whether this interface could be grown. Other faces, endings or oxygen contents can give very different values."], "caution": "Some of these results are doubtful; see the notes after them.", "substrate": {"formula": "ThS2", "space_group": "Pnma", "lattice_lengths_A": [7.269, 4.285, 8.624], "face": "(011)", "cells_in_the_ending": 1, "outer_planes_before_relaxing": "S₂, Th₂S₂ at 1.0 Å, Th₂S₂ at 2.2 Å", "on_the_relaxed_bare_face": "each element's outermost atom lies at a depth of 0.0 Å for S and 1.1 Å for Th", "hse06_gap_eV": 1.65, "r2scan_rvv10_gap_without_spin_orbit_coupling_eV": 1.3, "spin_orbit_coupling_included": true, "bare_ionisation_energy_eV": 6.1, "bare_electron_affinity_eV": 4.45}, "film": {"formula": "HfO2", "space_group": "Pca2_1", "lattice_lengths_A": [5.223, 5.015, 5.037], "face": "(110)", "cells_in_the_ending": 1, "outer_planes_before_relaxing": "HfO₃, Hf at 0.4 Å, O at 0.9 Å, O at 1.3 Å", "on_the_relaxed_bare_face": "each element's outermost atom lies at a depth of 0.0 Å for O and 0.4 Å for Hf", "note": "The lattice lengths are the unstrained crystal's, and the bare levels the strained film's.", "hse06_gap_eV": 6.04, "r2scan_rvv10_gap_without_spin_orbit_coupling_eV": 4.95, "spin_orbit_coupling_included": true, "bare_ionisation_energy_eV": 6.89, "bare_electron_affinity_eV": 0.85}, "fit": "2 cells of HfO₂(110) on 1 of ThS₂(011), with [1-10] along [100], in 70.0 Å² and 192 atoms; the film is strained by +0.4% and −4.4% in the plane and +1.5% along its normal", "values": {"valence_offset_eV": -2.65, "conduction_offset_eV": 1.74, "work_of_separation_J_per_m2": 1.63, "shortest_distance_across_A": 2.12, "interface_dipole_eV": -1.86, "alignment": "straddling (type I), with the lower conduction edge in ThS₂ and the higher valence edge in ThS₂"}, "standard_errors": {}, "definitions": {"valence_offset_eV": "The film's valence edge less the substrate's.", "conduction_offset_eV": "The film's conduction edge less the substrate's.", "work_of_separation_J_per_m2": "The energy to part the interface into two relaxed slabs, with the film still strained.", "shortest_distance_across_A": "The shortest distance between an atom of the substrate and one of the film.", "interface_dipole_eV": "How far joining raises the film's levels against the substrate's, from where a common vacuum level puts them."}, "search": ["the learned potential PET-MAD, with D3's dispersion, relaxed 32 placings of 2 pairs of endings, and has a work of separation of 1.81 J/m² for this one", "ThS₂ ends, before relaxing and in one cell of its face, in S₂, Th₂S₂ at 1.0 Å, Th₂S₂ at 2.2 Å", "HfO₂ ends, before relaxing and in one cell of its face, in HfO₃, Hf at 0.4 Å, O at 0.9 Å, O at 1.3 Å"], "other_endings": ["in the same DFT with HfO₂ ending in O, Hf₂O at 0.6 Å, O₂ at 0.9 Å, HfO₃ at 2.4 Å, which ranks 0.09 J/m² behind: valence offset −1.68 eV, conduction offset +2.71 eV, dipole −0.75 eV and work of separation 1.61 J/m², with a bare ionisation energy of 7.04 eV for HfO₂ and O–Th nearest across (its joined cell's furthest atom, of S, moved 0.48 Å)"], "bonding": "shortest distance across 2.12 Å (O–Th, the film's atom first); contacts within 1.17 times their covalent radii and 0.7 Å of both atoms' shortest: O–Th 2.9 per nm² at 2.12–2.16 Å, Hf–S 4.3 per nm² at 2.52–2.63 Å", "structure": {"cell_A": [[7.269, 0.0, 0.0], [0.0, 9.63, 0.0], [0.0, 0.0, 56.0]], "symbols": "S S S S Th Th Th Th S S S S S S S S Th Th Th Th S S S S S S S S Th Th Th Th S S S S S S S S Th Th Th Th S S S S S S S S Th Th Th Th S S S S S S S S Th Th Th Th S S S S O O O Hf Hf O O Hf Hf O O O O O O Hf Hf O O Hf Hf O O O O O O Hf Hf O O Hf Hf O O O O O O Hf Hf O O Hf Hf O O O O O O Hf Hf O O Hf Hf O O O O O O Hf Hf O O Hf Hf O O O O O O Hf Hf O O Hf Hf O O O O O O Hf Hf O O Hf Hf O O O O O O Hf Hf O O Hf Hf O O O O O O Hf Hf O O Hf Hf O O O", "substrate_atoms": 72, "positions_from_the_learned_potential_A": [[3.07, 9.54, 7.61], [0.56, 4.73, 7.61], [4.8, 2.71, 8.09], [6.1, 7.53, 8.09], [1.59, 7.39, 8.72], [2.05, 2.58, 8.72], [5.2, 0.22, 9.43], [5.7, 5.04, 9.43], [2.89, 5.04, 9.65], [0.75, 0.23, 9.65], [3.65, 7.98, 10.74], [7.25, 3.16, 10.74], [3.37, 1.86, 11.22], [0.26, 6.67, 11.21], [4.74, 4.83, 12.14], [6.17, 0.01, 12.14], [1.71, 9.29, 12.37], [1.93, 4.47, 12.37], [5.46, 2.44, 13.33], [5.45, 7.26, 13.33], [2.62, 6.88, 13.52], [1.02, 2.07, 13.52], [3.84, 0.25, 14.42], [7.06, 5.06, 14.42], [3.43, 3.76, 15.07], [0.21, 8.57, 15.07], [4.65, 6.75, 15.97], [6.25, 1.94, 15.97], [1.81, 1.56, 16.16], [1.82, 6.38, 16.16], [5.46, 4.35, 17.17], [5.45, 9.16, 17.17], [2.62, 8.79, 17.36], [1.02, 3.97, 17.36], [3.84, 2.15, 18.26], [7.06, 6.97, 18.26], [3.43, 5.66, 18.91], [0.21, 0.85, 18.91], [4.65, 8.66, 19.81], [6.25, 3.85, 19.81], [1.81, 3.47, 20.0], [1.82, 8.29, 20.0], [5.46, 6.25, 21.01], [5.45, 1.44, 21.01], [2.62, 1.07, 21.19], [1.02, 5.88, 21.19], [3.84, 4.06, 22.1], [7.06, 8.88, 22.1], [3.43, 7.57, 22.75], [0.21, 2.76, 22.75], [4.65, 0.94, 23.65], [6.25, 5.75, 23.65], [1.81, 5.38, 23.84], [1.82, 0.56, 23.84], [5.48, 8.18, 24.84], [5.43, 3.35, 24.85], [2.63, 2.98, 24.99], [1.01, 7.79, 24.93], [3.87, 5.94, 25.89], [7.04, 1.1, 25.96], [3.39, 9.51, 26.45], [0.17, 4.62, 26.4], [4.5, 2.78, 27.58], [6.43, 7.6, 27.47], [1.9, 7.34, 27.52], [1.73, 2.52, 27.58], [5.62, 0.46, 28.73], [5.22, 5.28, 28.59], [2.37, 4.96, 28.89], [1.06, 9.56, 29.23], [4.03, 7.82, 29.28], [7.05, 3.02, 29.45], [4.73, 5.1, 48.39], [1.97, 3.14, 48.35], [4.67, 2.65, 48.2], [6.32, 6.25, 47.95], [3.0, 6.33, 47.92], [0.99, 5.56, 47.78], [6.76, 3.24, 47.08], [4.78, 3.87, 46.57], [1.33, 3.86, 46.56], [3.1, 5.08, 46.24], [5.88, 5.65, 46.16], [3.06, 2.64, 46.14], [0.95, 5.08, 44.76], [5.42, 3.27, 44.7], [0.88, 2.68, 44.63], [2.67, 6.26, 44.45], [6.48, 6.3, 44.3], [4.5, 5.68, 43.78], [3.0, 3.28, 43.43], [1.06, 3.87, 42.87], [4.81, 3.87, 42.74], [6.64, 5.08, 42.59], [2.06, 5.69, 42.53], [6.53, 2.67, 42.49], [4.45, 5.08, 41.06], [1.65, 3.28, 41.02], [4.35, 2.68, 40.96], [6.18, 6.28, 40.81], [2.67, 6.28, 40.68], [0.72, 5.68, 40.11], [6.49, 3.28, 39.76], [4.54, 3.87, 39.2], [1.03, 3.87, 39.07], [2.85, 5.08, 38.92], [5.55, 5.69, 38.85], [2.75, 2.67, 38.82], [0.67, 5.08, 37.39], [5.14, 3.28, 37.35], [0.57, 2.68, 37.29], [2.4, 6.28, 37.14], [6.16, 6.28, 37.01], [4.2, 5.68, 36.42], [2.71, 3.25, 36.07], [0.77, 3.86, 35.53], [4.52, 3.91, 35.4], [6.39, 5.1, 35.28], [1.83, 5.6, 35.14], [6.23, 2.69, 35.17], [4.42, 5.07, 33.55], [1.18, 3.07, 33.67], [4.03, 2.66, 33.72], [6.0, 6.37, 33.48], [2.35, 6.29, 33.29], [0.29, 5.47, 32.67], [6.13, 3.06, 32.22], [4.17, 3.79, 31.89], [0.84, 3.72, 31.74], [2.51, 4.92, 31.89], [5.1, 5.09, 30.69], [2.57, 2.56, 31.46], [4.73, 0.28, 48.39], [1.97, 7.96, 48.35], [4.67, 7.47, 48.2], [6.32, 1.44, 47.95], [3.0, 1.52, 47.92], [0.99, 0.75, 47.78], [6.76, 8.06, 47.08], [4.78, 8.68, 46.57], [1.33, 8.67, 46.56], [3.1, 0.26, 46.24], [5.88, 0.84, 46.16], [3.06, 7.45, 46.14], [0.95, 0.26, 44.76], [5.42, 8.09, 44.7], [0.88, 7.49, 44.63], [2.67, 1.45, 44.45], [6.48, 1.48, 44.3], [4.5, 0.87, 43.78], [3.0, 8.09, 43.43], [1.06, 8.69, 42.87], [4.81, 8.69, 42.74], [6.64, 0.26, 42.59], [2.06, 0.88, 42.53], [6.53, 7.48, 42.49], [4.45, 0.26, 41.06], [1.65, 8.09, 41.02], [4.35, 7.49, 40.96], [6.18, 1.46, 40.81], [2.67, 1.46, 40.68], [0.72, 0.87, 40.11], [6.49, 8.09, 39.76], [4.54, 8.69, 39.2], [1.03, 8.69, 39.07], [2.85, 0.26, 38.92], [5.55, 0.88, 38.85], [2.75, 7.48, 38.82], [0.67, 0.26, 37.39], [5.14, 8.09, 37.35], [0.57, 7.49, 37.29], [2.4, 1.46, 37.14], [6.16, 1.46, 37.01], [4.21, 0.86, 36.42], [2.71, 8.04, 36.02], [0.75, 8.68, 35.55], [4.5, 8.72, 35.37], [6.38, 0.28, 35.28], [1.86, 0.76, 35.14], [6.18, 7.5, 35.15], [4.41, 0.23, 33.54], [1.05, 7.9, 33.68], [4.04, 7.48, 33.58], [5.97, 1.53, 33.52], [2.43, 1.42, 33.3], [0.35, 0.75, 32.7], [6.15, 7.79, 31.96], [4.15, 8.56, 31.71], [0.79, 8.66, 31.72], [2.56, 0.11, 31.84], [5.18, 0.48, 30.82], [2.31, 7.38, 31.51]], "relaxed_positions_A": [[3.07, 9.54, 7.61], [0.56, 4.73, 7.61], [4.8, 2.71, 8.09], [6.1, 7.53, 8.09], [1.59, 7.39, 8.72], [2.05, 2.58, 8.72], [5.2, 0.22, 9.43], [5.7, 5.04, 9.43], [2.89, 5.04, 9.65], [0.75, 0.23, 9.65], [3.65, 7.98, 10.74], [7.25, 3.16, 10.74], [3.37, 1.86, 11.22], [0.26, 6.67, 11.21], [4.74, 4.83, 12.14], [6.17, 0.01, 12.14], [1.71, 9.29, 12.37], [1.93, 4.47, 12.37], [5.46, 2.44, 13.33], [5.45, 7.26, 13.33], [2.62, 6.88, 13.52], [1.02, 2.07, 13.52], [3.84, 0.25, 14.42], [7.06, 5.06, 14.42], [3.43, 3.76, 15.07], [0.21, 8.57, 15.07], [4.65, 6.75, 15.97], [6.25, 1.94, 15.97], [1.81, 1.56, 16.16], [1.82, 6.38, 16.16], [5.46, 4.35, 17.17], [5.45, 9.16, 17.17], [2.62, 8.79, 17.36], [1.02, 3.97, 17.36], [3.84, 2.15, 18.26], [7.06, 6.97, 18.26], [3.43, 5.66, 18.91], [0.21, 0.85, 18.91], [4.65, 8.66, 19.81], [6.25, 3.85, 19.81], [1.81, 3.47, 20.0], [1.82, 8.29, 20.0], [5.46, 6.25, 21.01], [5.45, 1.44, 21.01], [2.62, 1.07, 21.19], [1.02, 5.88, 21.19], [3.84, 4.06, 22.1], [7.06, 8.88, 22.1], [3.43, 7.57, 22.75], [0.21, 2.76, 22.75], [4.65, 0.94, 23.65], [6.25, 5.75, 23.65], [1.81, 5.38, 23.84], [1.82, 0.56, 23.84], [5.47, 8.16, 24.86], [5.44, 3.34, 24.86], [2.63, 2.98, 25.02], [1.01, 7.79, 24.96], [3.87, 5.96, 25.93], [7.04, 1.13, 26.0], [3.39, 9.51, 26.5], [0.17, 4.64, 26.44], [4.49, 2.8, 27.62], [6.42, 7.63, 27.51], [1.89, 7.35, 27.57], [1.71, 2.57, 27.62], [5.59, 0.47, 28.76], [5.24, 5.29, 28.65], [2.38, 4.98, 28.97], [1.06, 9.58, 29.28], [4.03, 7.84, 29.34], [7.02, 3.03, 29.52], [4.74, 5.11, 48.44], [1.99, 3.16, 48.4], [4.68, 2.67, 48.25], [6.33, 6.27, 48.0], [3.02, 6.35, 47.97], [1.0, 5.58, 47.83], [6.77, 3.26, 47.13], [4.8, 3.88, 46.62], [1.35, 3.87, 46.61], [3.11, 5.09, 46.29], [5.89, 5.67, 46.21], [3.07, 2.65, 46.19], [0.96, 5.09, 44.81], [5.44, 3.29, 44.75], [0.89, 2.69, 44.68], [2.68, 6.28, 44.5], [6.49, 6.31, 44.35], [4.51, 5.7, 43.84], [3.01, 3.29, 43.48], [1.07, 3.89, 42.92], [4.82, 3.89, 42.79], [6.65, 5.09, 42.64], [2.08, 5.71, 42.58], [6.54, 2.68, 42.54], [4.47, 5.09, 41.11], [1.66, 3.29, 41.07], [4.36, 2.69, 41.01], [6.19, 6.29, 40.86], [2.68, 6.29, 40.73], [0.73, 5.7, 40.16], [6.5, 3.29, 39.81], [4.56, 3.89, 39.25], [1.04, 3.89, 39.12], [2.87, 5.09, 38.97], [5.56, 5.71, 38.91], [2.76, 2.68, 38.87], [0.68, 5.09, 37.44], [5.15, 3.29, 37.4], [0.58, 2.69, 37.34], [2.41, 6.29, 37.19], [6.17, 6.29, 37.06], [4.21, 5.71, 36.47], [2.72, 3.28, 36.14], [0.78, 3.88, 35.57], [4.53, 3.92, 35.44], [6.4, 5.12, 35.34], [1.83, 5.63, 35.2], [6.23, 2.7, 35.22], [4.45, 5.09, 33.62], [1.19, 3.1, 33.73], [4.04, 2.68, 33.78], [6.02, 6.39, 33.53], [2.36, 6.33, 33.35], [0.3, 5.5, 32.72], [6.15, 3.11, 32.32], [4.19, 3.81, 31.94], [0.85, 3.75, 31.78], [2.53, 4.92, 31.99], [5.12, 5.14, 30.77], [2.56, 2.57, 31.53], [4.74, 0.3, 48.44], [1.99, 7.98, 48.4], [4.68, 7.49, 48.25], [6.33, 1.45, 48.0], [3.02, 1.53, 47.97], [1.0, 0.76, 47.83], [6.77, 8.07, 47.13], [4.8, 8.7, 46.62], [1.35, 8.69, 46.61], [3.11, 0.28, 46.29], [5.89, 0.85, 46.21], [3.07, 7.47, 46.19], [0.96, 0.28, 44.81], [5.44, 8.1, 44.75], [0.89, 7.51, 44.68], [2.68, 1.46, 44.5], [6.49, 1.5, 44.35], [4.51, 0.88, 43.84], [3.01, 8.11, 43.48], [1.07, 8.7, 42.92], [4.82, 8.7, 42.79], [6.65, 0.28, 42.64], [2.08, 0.89, 42.58], [6.54, 7.5, 42.54], [4.47, 0.28, 41.11], [1.66, 8.11, 41.07], [4.36, 7.51, 41.01], [6.19, 1.48, 40.86], [2.68, 1.48, 40.73], [0.73, 0.88, 40.16], [6.5, 8.11, 39.81], [4.56, 8.7, 39.25], [1.04, 8.7, 39.12], [2.87, 0.28, 38.97], [5.56, 0.89, 38.91], [2.76, 7.5, 38.87], [0.68, 0.28, 37.44], [5.15, 8.11, 37.4], [0.58, 7.51, 37.34], [2.41, 1.48, 37.19], [6.17, 1.48, 37.06], [4.22, 0.89, 36.47], [2.72, 8.07, 36.1], [0.76, 8.69, 35.59], [4.51, 8.74, 35.41], [6.39, 0.29, 35.34], [1.85, 0.79, 35.21], [6.19, 7.52, 35.21], [4.42, 0.26, 33.62], [1.05, 7.93, 33.74], [4.05, 7.5, 33.63], [5.99, 1.54, 33.56], [2.44, 1.45, 33.36], [0.37, 0.77, 32.77], [6.16, 7.83, 32.05], [4.17, 8.58, 31.75], [0.8, 8.69, 31.74], [2.57, 0.11, 31.93], [5.18, 0.51, 30.88], [2.3, 7.38, 31.57]], "largest_force_eV_per_A": 0.074}, "notes_on_the_results": {"warnings": ["The crystals have begun to react or mix, and the values include that. These atoms have lost at least half of their shortest bonds to their own crystal, and are bonded to the other: 2 O of HfO₂ (from Hf to Th)."]}, "run_times": ["structure search with the learned potential PET-MAD and D3 (192 atoms): 637 s on 16 vCPUs (AMD EPYC).", "r²SCAN+rVV10 potentials and edges of a bulk crystal in our DFT code, 2 runs (12 atoms): 7 to 10 s each on 16 vCPUs (AMD EPYC, Intel Xeon).", "HSE06 band edges of a bulk crystal in our DFT code, 2 runs (12 atoms): 9 to 11 s each on 16 vCPUs (AMD EPYC).", "r²SCAN+rVV10 relaxation of a slab in our DFT code, 5 runs (72 to 192 atoms): 47 to 492 s each on 16 vCPUs (AMD EPYC).", "r²SCAN+rVV10 single point of a slab in our DFT code, 5 runs (72 to 192 atoms): 50 to 323 s each on 16 vCPUs (AMD EPYC)."]}